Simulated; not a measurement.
{"formula": "Ba2LuInS5", "space_group": "Cmc2_1", "property": "orbital make-up of the electronic states", "method": {"name": "r²SCAN+rVV10, with Löwdin's projections of the states", "program": "our DFT code", "known_error": "In our tests on 61 crystals, our DFT code and VASP agreed within 0.05 eV on a centre and 1 point on a share nine times in ten, but another choice of orbitals often changes a share by 10 to 60% of itself, and typically moves a centre by 0.1 eV, or by 0.3 for an early metal's d and 0.7 for a metal's p."}, "notes": ["Our DFT code projects the states on free atoms' orbitals, made orthogonal by Löwdin's method, and our own script averages over energy, so counts and shares are approximate.", "A shell's centre is the mean energy of the middle 80% of its filled states, over all its element's atoms, and its marks are the means around their 10% and 90% points. Its count includes its share of the bonds, so a formally empty shell has one too.", "Energies are from the valence-band top, and states are counted down to −12 eV, or −17 for Ba 5p, Lu 5d, In 5s, In 5p and S 3p. A shell may have gaps between its marks, so its centre is a mean and needn't be a level. Weight in a distant band can pull a mark far out, and the centre too.", "The shares of the highest filled and the lowest empty state are means over any states that are degenerate with them. Those within 0.3 eV can differ, since a flatter band nearby can outweigh that state.", "The rest of the states lies in shells that aren't named, such as most elements' outer s, or in no orbital, as between the atoms. Most metals' empty p shells aren't projected on, so their neighbours' counts and shares take in part of that weight.", "The empty d shell of Ba is projected on for the shares, and not for the counts.", "The d shells of Ba and Lu are wide enough to take in part of the neighbours' states, so their weight in the filled states can be too high.", "r²SCAN puts Lu's filled 4f levels too high, so their centre is too shallow.", "These states are calculated without spin–orbit coupling, which would split Ba 5p, In 5p and Lu 4f.", "The remaining notes are on the crystal's structure and ground state.", "The gap in r²SCAN+rVV10 is typically 20 to 30% too narrow, by our tests."], "values": {"filled_shells": {"Ba 5p": {"electrons_per_atom": 6.0, "centre_eV": -11.65, "lower_mark_eV": -12.5, "upper_mark_eV": -10.5}, "Lu 5d": {"electrons_per_atom": 1.9, "centre_eV": null, "lower_mark_eV": null, "upper_mark_eV": -0.9}, "Lu 4f": {"electrons_per_atom": 14.0, "centre_eV": -3.62, "lower_mark_eV": -3.7, "upper_mark_eV": -3.6}, "In 5s": {"electrons_per_atom": 0.9, "centre_eV": -6.22, "lower_mark_eV": -12.6, "upper_mark_eV": -3.7}, "In 5p": {"electrons_per_atom": 1.6, "centre_eV": null, "lower_mark_eV": null, "upper_mark_eV": -1.7}, "S 3p": {"electrons_per_atom": 5.0, "centre_eV": -1.58, "lower_mark_eV": -3.5, "upper_mark_eV": -0.5}}, "shares_within_0.3_eV_of_the_valence_band_top_percent": {"S 3p": 91, "Ba 5d": 4, "Lu 5d": 2, "Lu 4f": 1, "In 5p": 1, "the rest": 3}, "shares_within_0.3_eV_of_the_conduction_band_bottom_percent": {"In 5s": 36, "S 3p": 22, "Ba 5d": 11, "In 5p": 8, "Lu 5d": 5, "the rest": 18}, "shares_of_the_highest_filled_state_percent": {"S 3p": 93, "Ba 5d": 2, "Lu 5d": 1, "Lu 4f": 1, "In 5p": 1, "the rest": 2}, "shares_of_the_lowest_empty_state_percent": {"In 5s": 40, "S 3p": 20, "In 5p": 8, "Ba 5d": 7, "Lu 5d": 2, "the rest": 24}}, "structure": {"cell": {"a": 4.078, "b": 17.915, "c": 12.858}, "sites": [["Ba", "4a", 0, 0.1159, 0], ["Ba", "4a", 0, 0.1352, 0.3713], ["Lu", "4a", 0, 0.2124, 0.6642], ["In", "4a", 0, 0.4501, 0.2405], ["S", "4a", 0, 0.0531, 0.6306], ["S", "4a", 0, 0.2894, 0.0302], ["S", "4a", 0, 0.3137, 0.3062], ["S", "4a", 0, 0.3555, 0.6822], ["S", "4a", 0, 0.4948, 0.9105]], "relaxed_in": "r²SCAN+rVV10", "starting_structure": "a guess, made by putting other elements into a known structure and scaling its cell"}, "ground_state": {"method": "r²SCAN+rVV10", "program": "our DFT code", "energy_above_hull_meV_per_atom": 6, "magnetic_order": "none"}, "notes_on_the_results": {"notes": ["Part of Lu 5d lies far down, among the s bands, which pull its lower mark down to −11.5 eV, and can pull its centre too, which comes out at −3.40 eV, so neither is given as a value.", "Part of In 5p lies far down, among the s bands, which pull its lower mark down to −12.4 eV, and can pull its centre too, which comes out at −5.64 eV, so neither is given as a value.", "The highest energy at which Ba 5p holds most of the states is −11.33 eV, with no empty range between that and the next filled states."]}, "run_times": {"this_property": ["Our DFT code, r²SCAN+rVV10 single point with density of states, 2 runs (18 atoms, 147 k-points, 980-point k-mesh for the density of states): 4.8 to 4.9 min each on 16 vCPUs (Intel Xeon).", "Of these, the runs added for the analysis of the shells (methods run: r²SCAN+rVV10) used 77 vCPU-minutes.", "Of these, the runs added for the analysis of the band edges (methods run: r²SCAN+rVV10) used 79 vCPU-minutes.", "A calculation may also rest on runs that weren't added for it."]}}